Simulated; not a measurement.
{"formula": "Y3Au2In9", "space_group": "Immm", "property": "plasma frequency and Fermi velocity", "method": {"name": "r²SCAN", "program": "The DFT code and BoltzTraP2 26.3.1", "known_error": "In our tests on 28 metals, its plasma frequencies missed the measured ones by 13% in the median and were mostly too high, most of all in the magnets Fe and FeSn, at 1.7 and 2.6 times the measured."}, "notes": ["BoltzTraP2 interpolated the bands from 1840 irreducible k-points. The sums over the Fermi surface are at 300 K, without spin–orbit coupling. The plasma frequency is Drude's, unscreened. All electrons are taken to have one mean free path λ, which isn't calculated. Correlations that make electrons heavier are left out."], "structure": {"cell": {"a": 4.521, "b": 11.507, "c": 12.956}, "sites": [["Y", "2a", 0, 0, 0], ["Y", "4i", 0, 0, 0.3193], ["Au", "4h", 0, 0.1883, 0.5], ["In", "2d", 0.5, 0, 0.5], ["In", "8l", 0, 0.284, 0.1367], ["In", "8l", 0, 0.3771, 0.3488]], "relaxed_in": "r²SCAN", "starting_structure": "a guess, made by putting other elements into a known structure and scaling its cell"}, "values": {"plasma_frequency_eV": 3.52, "rms_fermi_velocity_1e5_m_per_s": 6.1, "resistivity_times_mean_free_path_1e-16_ohm_m2": 26.1, "lowest_plasma_frequency_eV": 2.64, "highest_plasma_frequency_eV": 3.96, "resistivity_times_mean_free_path_along_best_axis_1e-16_ohm_m2": 21.2, "resistivity_times_mean_free_path_along_worst_axis_1e-16_ohm_m2": 42.4}, "ground_state": {"method": "r²SCAN", "program": "dft", "energy_above_hull_meV_per_atom": 100, "magnetic_order": "none"}, "notes_on_the_results": {"notes": ["The plasma frequency is 3.96 eV along b, 3.82 along a and 2.64 along c, with a root mean square of 3.52. On their own k-mesh, these sums have 0.31 states per eV and atom at the Fermi level.", "The resistivity times λ is 21.2 × 10⁻¹⁶ Ω m² along b, 22.6 along a and 42.4 along c, with a harmonic mean of 26.1."]}, "run_times": {"this_property": ["r²SCAN single point with band energies, 10 runs (14 atoms, 135 k-points): from 9 s (bands at 44 k-points) to 48 s (bands at 920 k-points) on 16 vCPUs, summing to 5.5 min.", "BoltzTraP2, band interpolation and Boltzmann transport, 5 runs (14 atoms): from 3 s (7 bands, 114 irreducible k-points) to 19 s (7 bands, 1,840 irreducible k-points) on 4 vCPUs (AMD EPYC), summing to 36 s.", "Together these used 90 vCPU-minutes."]}}